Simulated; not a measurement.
{"material": "R3m BaTiO₃(11-20) on Fm-3m CeO₂(110)", "family": "junctions of semiconductors and insulators", "design": {"substrate": "CeO2", "film": "BaTiO3 R3m", "fit": 1}, "method": "One abrupt interface between two stoichiometric slabs in vacuum, at 0 K, with the film strained to the substrate. Indices are on the axes of each space group's standard setting. Each crystal was relaxed beforehand in r²SCAN+rVV10 in VASP. The learned potential PET-MAD ranked its faces and endings, and with D3 chose the arrangement, and but for magnetic metals and some other magnets set the film's thinning and inner displacements and each slab's far face, which DFT holds as they are. r²SCAN+rVV10 in our DFT code (PAW, 480 eV, dipole correction) relaxed up to 6 Å on each side of the interface, and the same atoms of each slab alone, for up to three pairs of endings. The values are those of the pair with the highest work of separation less the cost of its two cuts, which is the potential's less what the bare slabs gain in DFT. Band edges are those of the unstrained bulk crystals in HSE06, plus any spin–orbit shift from r²SCAN in VASP, lined up by the atoms' potentials in each slab's middle, and followed to the interface along any field there.", "check_against_measurements": {"summary": "The valence offsets were compared with published measurements on 103 pairs, whatever face was measured, and the conduction offsets on 40, many of them derived from measured gaps. They were 0.91 and 0.93 eV off (root mean square). Half of the valence offsets were within 0.38 eV, but 19 missed by over 1 eV, and the worst by 3.9 eV. Sorted afterwards, those with a face that is said to be made neutral by a partly filled plane, or with a warning of a field, did no better than predicting no change, and those with a gap of over 6 eV were about 1.2 eV off. The work and the dipole are unchecked. About a fifth of the library was added after this comparison: most of its magnets, ordered alloys and semimetals, every crystal of over 24 atoms, and those with Pr, Nd or a noble gas.", "properties": {"valence offset": {"bar": "missed, with a mean error in a change of 0.92 eV, against a bar of 0.35 and 1.76 for predicting no change", "least_change_taken_as_resolved": "0.95 eV"}, "conduction offset": {"bar": "missed, with a mean error in a change of 0.70 eV, against a bar of 0.35 and 1.42 for predicting no change", "least_change_taken_as_resolved": "0.95 eV"}}}, "warnings": ["Nothing tests how far the two crystals would react in time, or whether this interface could be grown. Other faces, endings or oxygen contents can give very different values."], "caution": "Some of these results are doubtful; see the notes after them.", "substrate": {"formula": "CeO2", "space_group": "Fm-3m", "lattice_lengths_A": [5.422, 5.422, 5.422], "face": "(110)", "cells_in_the_ending": 1, "outer_planes_before_relaxing": "CeO₂, CeO₂ at 1.9 Å", "on_the_relaxed_bare_face": "each element's outermost atom lies at a depth of 0.0 Å for O and 0.1 Å for Ce", "hse06_gap_eV": 3.48, "r2scan_rvv10_gap_without_spin_orbit_coupling_eV": 2.23, "spin_orbit_coupling_included": true, "bare_ionisation_energy_eV": 6.13, "bare_electron_affinity_eV": 2.65}, "film": {"formula": "BaTiO3", "space_group": "R3m", "lattice_lengths_A": [5.654, 5.654, 6.944], "face": "(11-20)", "cells_in_the_ending": 1, "outer_planes_before_relaxing": "O, BaTiO at 1.4 Å, O₂ at 2.8 Å (the cut goes through a plane of O₂, and leaves it partly filled, with O)", "on_the_relaxed_bare_face": "each element's outermost atom lies at a depth of 0.0 Å for O, 1.1 Å for Ba and 1.3 Å for Ti", "note": "The lattice lengths are the unstrained crystal's, and the bare levels the strained film's.", "hse06_gap_eV": 3.67, "r2scan_rvv10_gap_without_spin_orbit_coupling_eV": 2.6, "spin_orbit_coupling_included": true, "bare_ionisation_energy_eV": 7.27, "bare_electron_affinity_eV": 3.6}, "fit": "1 cell of BaTiO₃(11-20) on 1 of CeO₂(110), with [1-10-1] along [1-10], in 20.8 Å² and 65 atoms; the film is strained by −4.1% and −4.4% in the plane and +2.6% along its normal", "values": {"valence_offset_eV": -0.01, "conduction_offset_eV": 0.18, "work_of_separation_J_per_m2": 1.51, "shortest_distance_across_A": 2.27, "interface_dipole_eV": 1.13, "alignment": "between types I and II, as the two valence edges are nearly level"}, "standard_errors": {}, "definitions": {"valence_offset_eV": "The film's valence edge less the substrate's.", "conduction_offset_eV": "The film's conduction edge less the substrate's.", "work_of_separation_J_per_m2": "The energy to part the interface into two relaxed slabs, with the film still strained.", "shortest_distance_across_A": "The shortest distance between an atom of the substrate and one of the film.", "interface_dipole_eV": "How far joining raises the film's levels against the substrate's, from where a common vacuum level puts them."}, "search": ["the learned potential PET-MAD, with D3's dispersion, relaxed 32 placings, and has a work of separation of 1.73 J/m² for this one", "CeO₂ ends, before relaxing and in one cell of its face, in CeO₂, CeO₂ at 1.9 Å", "BaTiO₃ ends, before relaxing and in one cell of its face, in O, BaTiO at 1.4 Å, O₂ at 2.8 Å (the cut goes through a plane of O₂, and leaves it partly filled, with O)"], "other_endings": [], "bonding": "shortest distance across 2.27 Å (O–Ce, the film's atom first); contacts within 1.17 times their covalent radii and 0.7 Å of both atoms' shortest: O–Ce 4.8 per nm² at 2.27 Å, Ba–O 9.6 per nm² at 2.70–2.80 Å", "structure": {"cell_A": [[3.834, 0.0, 0.0], [0.0, 5.422, 0.0], [0.0, 0.0, 53.76]], "symbols": "Ce O O Ce O O Ce O O Ce O O Ce O O Ce O O Ce O O Ce O O Ce O O Ce O O O Ba Ti O O O Ba Ti O O O Ba Ti O O O Ba Ti O O O Ba Ti O O O Ba Ti O O O Ba Ti O O", "substrate_atoms": 30, "positions_from_the_learned_potential_A": [[1.92, 2.71, 7.44], [3.83, 3.99, 7.31], [0.0, 1.42, 7.31], [0.0, 5.42, 9.07], [1.92, 1.36, 9.18], [1.92, 4.06, 9.18], [1.92, 2.71, 11.14], [3.83, 4.06, 11.1], [0.0, 1.35, 11.1], [3.83, 0.0, 13.01], [1.92, 1.36, 13.01], [1.92, 4.07, 13.01], [1.92, 2.71, 14.93], [3.83, 4.07, 14.93], [0.0, 1.36, 14.93], [0.0, 0.0, 16.84], [1.92, 1.36, 16.84], [1.92, 4.07, 16.84], [1.92, 2.71, 18.76], [0.0, 4.07, 18.76], [3.83, 1.36, 18.76], [0.0, 5.42, 20.63], [1.92, 1.35, 20.67], [1.92, 4.06, 20.67], [1.92, 2.72, 22.64], [0.0, 4.07, 22.55], [0.0, 1.37, 22.59], [0.0, 5.41, 24.37], [1.92, 1.34, 24.62], [1.92, 4.09, 24.42], [0.0, 4.32, 46.45], [1.92, 2.99, 45.4], [0.0, 0.08, 45.15], [1.92, 0.44, 45.28], [0.0, 4.37, 43.75], [0.0, 1.71, 43.79], [1.92, 0.26, 42.29], [3.83, 2.88, 42.35], [1.92, 3.02, 42.33], [0.0, 1.66, 40.9], [0.0, 4.38, 40.86], [1.91, 2.95, 39.43], [3.82, 0.18, 39.43], [1.93, 0.3, 39.43], [0.0, 4.38, 38.0], [0.0, 1.67, 37.96], [1.91, 0.24, 36.53], [3.82, 2.89, 36.53], [1.93, 3.01, 36.53], [0.0, 1.66, 35.1], [0.0, 4.38, 35.06], [1.91, 2.95, 33.63], [3.82, 0.18, 33.63], [1.93, 0.3, 33.63], [0.0, 4.36, 32.22], [0.0, 1.63, 32.13], [1.92, 0.25, 30.8], [3.82, 2.88, 30.7], [1.92, 3.01, 30.78], [0.0, 1.73, 29.23], [0.01, 4.37, 29.33], [1.92, 2.98, 26.88], [0.01, 0.18, 28.09], [1.92, 0.44, 27.87], [0.0, 4.61, 26.49]], "relaxed_positions_A": [[1.92, 2.71, 7.44], [3.83, 3.99, 7.31], [0.0, 1.42, 7.31], [0.0, 5.42, 9.07], [1.92, 1.36, 9.18], [1.92, 4.06, 9.18], [1.92, 2.71, 11.14], [3.83, 4.06, 11.1], [0.0, 1.35, 11.1], [3.83, 0.0, 13.01], [1.92, 1.36, 13.01], [1.92, 4.07, 13.01], [1.92, 2.71, 14.93], [3.83, 4.07, 14.93], [0.0, 1.36, 14.93], [0.0, 0.0, 16.84], [1.92, 1.36, 16.84], [1.92, 4.07, 16.84], [1.92, 2.71, 18.76], [0.0, 4.07, 18.76], [3.83, 1.36, 18.76], [0.0, 5.42, 20.65], [1.92, 1.35, 20.68], [1.92, 4.06, 20.67], [1.92, 2.71, 22.64], [0.0, 4.06, 22.56], [0.0, 1.36, 22.6], [0.0, 5.4, 24.38], [1.92, 1.35, 24.64], [1.92, 4.1, 24.43], [-0.0, 4.34, 46.5], [1.92, 3.0, 45.45], [-0.0, 0.09, 45.19], [1.92, 0.46, 45.33], [-0.0, 4.38, 43.8], [-0.0, 1.72, 43.84], [1.92, 0.27, 42.34], [3.83, 2.9, 42.39], [1.92, 3.04, 42.38], [0.0, 1.68, 40.95], [-0.0, 4.39, 40.91], [1.91, 2.97, 39.47], [3.82, 0.2, 39.47], [1.92, 0.32, 39.48], [0.0, 4.39, 38.04], [-0.0, 1.68, 38.01], [1.91, 0.26, 36.57], [3.82, 2.91, 36.57], [1.92, 3.03, 36.58], [0.0, 1.68, 35.14], [-0.0, 4.39, 35.11], [1.91, 2.97, 33.67], [3.82, 0.2, 33.67], [1.92, 0.32, 33.67], [0.0, 4.38, 32.25], [0.0, 1.65, 32.18], [1.92, 0.27, 30.82], [3.83, 2.91, 30.76], [1.92, 3.02, 30.83], [0.0, 1.74, 29.27], [0.0, 4.38, 29.37], [1.92, 3.01, 26.9], [-0.0, 0.19, 28.13], [1.92, 0.46, 27.9], [0.0, 4.62, 26.52]], "largest_force_eV_per_A": 0.024}, "notes_on_the_results": {"warnings": ["The slab of BaTiO₃ carries a field, by which its levels are put 0.17 eV lower at the interface than in its middle. The values are less sure for that.", "In the slab of BaTiO₃, the elements' potentials have shifted from the bulk's by amounts that differ by 0.33 eV, and their mean places its edges.", "BaTiO₃'s bare levels, and so the dipole, are those of its partly filled plane, and may be far from a real surface's. So may the line-up, where the crystals hardly bond."]}, "run_times": ["structure search with the learned potential PET-MAD and D3 (65 atoms): 139 s on 16 vCPUs (AMD EPYC).", "r²SCAN+rVV10 potentials and edges of a bulk crystal in our DFT code (3 atoms): 14 s on 16 vCPUs (AMD EPYC).", "HSE06 band edges of a bulk crystal in our DFT code (3 atoms): 74 s on 16 vCPUs (AMD EPYC).", "r²SCAN+rVV10 potentials and edges of a bulk crystal in our DFT code (5 atoms): 8 s on 16 vCPUs (Intel Xeon).", "HSE06 band edges of a bulk crystal in our DFT code (5 atoms): 6 s on 16 vCPUs (AMD EPYC).", "r²SCAN+rVV10 relaxation of a slab in our DFT code, 2 runs (30 to 65 atoms): 161 to 2,255 s each on 16 vCPUs (Intel Xeon).", "r²SCAN+rVV10 single point of a slab in our DFT code, 2 runs (30 to 65 atoms): 110 to 623 s each on 16 vCPUs (Intel Xeon).", "r²SCAN+rVV10 relaxation of a slab in our DFT code (35 atoms): 49 s on 16 vCPUs (Intel Xeon).", "r²SCAN+rVV10 single point of a slab in our DFT code (35 atoms): 31 s on 16 vCPUs (Intel Xeon)."]}